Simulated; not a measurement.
{"material": "amorphous Si₁₆Sb₈Se₇₆", "family": "chalcogenide glasses", "design": {"Ge": 0, "As": 0, "Sb": 8, "Si": 16, "Ga": 0, "chalcogens": {"Se": 100}}, "nominal_atomic_percent": {"Si": 16, "Sb": 8, "Se": 76.0}, "method": "One small cell of this glass. Two learned potentials were used, both NEPs fitted to r²SCAN-D3. The second is the first, fitted further with 1,739 structures of Sb with S, Se or Te. The second quenched this cell from the melt, at the density of its own larger glasses. The first's quench, which is also among the runs, only gave the glass's own record its density. r²SCAN-D3 in the DFT code relaxed the atoms without spin, with the volume held, and HSE06 was run on the result. A gap lies between a cell's highest filled and lowest empty levels at Γ. The gap without tail states leaves about four orbitals per hundred atoms out of each band. The formation energy is from the elements' crystals, with no correction. The quench is many orders of magnitude faster than any real melt's, and the glass has no hydrogen or pores, so a deposited film may be denser or lighter. This composition may crystallise or unmix when it is really melted. The potentials' structures are approximate, which can leave the gaps a little too narrow, and the second's haven't been compared with measurements. No glass with Sb and without Ge was compared with measurements.", "check_against_measurements": "None of these values has been checked against measurements.", "atoms_in_the_cell": {"Sb": 6, "Se": 60, "Si": 13}, "shows_crystalline_order": false, "formation_energy_ev_per_atom": -0.213, "r2scan_gap_ev": null, "r2scan_gap_without_tail_states_ev": 1.883, "hse06_gap_ev": null, "hse06_gap_without_tail_states_ev": 2.503, "relaxation": {"converged": true, "largest_force_left_ev_per_angstrom": 0.034}, "structure_from_the_learned_potential": {"cubic_cell_side_angstrom": 13.541, "positions_angstrom": {"Sb": [[8.907, 5.561, 1.536], [6.506, 10.044, 0.422], [13.423, 11.457, 6.28], [4.369, 7.766, 3.311], [0.158, 13.249, 13.528], [4.018, 0.736, 4.277]], "Se": [[3.65, 12.694, 6.331], [10.01, 1.727, 8.231], [1.875, 2.755, 12.098], [6.131, 3.479, 2.129], [3.139, 9.39, 1.635], [2.888, 4.558, 4.531], [2.712, 6.178, 7.964], [3.439, 2.706, 7.727], [10.177, 5.848, 6.272], [4.47, 12.082, 2.965], [8.823, 8.698, 9.226], [12.413, 11.071, 0.689], [7.839, 2.724, 12.415], [6.385, 1.237, 5.239], [1.757, 10.85, 11.69], [1.378, 10.266, 4.489], [13.279, 0.092, 9.991], [2.466, 7.833, 13.511], [4.762, 0.946, 13.281], [6.996, 11.86, 9.396], [7.786, 1.814, 8.905], [6.391, 7.397, 0.342], [0.54, 0.45, 5.987], [10.653, 7.786, 1.718], [6.218, 13.022, 11.408], [7.868, 0.375, 1.879], [4.828, 9.272, 5.372], [12.243, 1.318, 4.759], [11.681, 4.441, 12.916], [12.331, 7.116, 3.297], [1.289, 13.405, 2.327], [0.652, 8.928, 12.543], [7.895, 10.384, 2.631], [8.623, 10.146, 12.459], [0.165, 5.565, 13.503], [13.25, 7.978, 6.584], [9.984, 13.536, 11.617], [13.091, 3.929, 7.272], [2.633, 2.878, 0.746], [7.782, 6.604, 3.628], [9.145, 2.975, 4.443], [1.527, 10.817, 8.207], [0.289, 3.594, 9.493], [6.032, 5.095, 6.312], [7.192, 8.11, 7.656], [6.546, 5.984, 8.425], [3.371, 4.361, 11.159], [2.128, 6.785, 4.243], [10.428, 3.758, 2.663], [5.3, 9.12, 10.826], [12.554, 7.366, 8.775], [9.944, 9.303, 5.153], [11.941, 1.346, 0.982], [10.289, 12.976, 7.805], [5.98, 6.997, 11.609], [0.908, 4.258, 1.707], [11.739, 10.485, 10.179], [11.528, 11.713, 2.796], [10.208, 4.636, 9.66], [10.856, 6.059, 11.442]], "Si": [[2.426, 4.239, 9.09], [3.503, 11.036, 4.764], [6.624, 1.828, 0.604], [8.994, 8.487, 3.224], [3.801, 4.689, 6.623], [11.591, 5.464, 8.017], [0.278, 11.408, 9.985], [7.38, 2.024, 3.363], [11.19, 12.679, 9.871], [7.978, 0.898, 11.009], [12.636, 0.178, 2.812], [11.363, 7.548, 5.334], [7.428, 9.96, 10.548]]}}, "structure_relaxed_by_dft": {"cubic_cell_side_angstrom": 13.541, "positions_angstrom": {"Sb": [[9.011, 5.633, 1.754], [6.906, 10.028, 0.514], [0.282, 11.822, 5.929], [3.447, 7.155, 3.024], [12.805, 12.885, 13.268], [4.61, 0.305, 3.377]], "Se": [[4.214, 12.309, 5.749], [9.384, 2.002, 7.665], [1.791, 2.626, 12.774], [6.784, 3.566, 2.202], [2.045, 8.873, 1.673], [2.042, 4.493, 5.147], [2.8, 6.099, 8.588], [3.071, 2.615, 8.142], [10.248, 5.761, 6.427], [4.276, 11.553, 2.258], [8.606, 8.313, 8.923], [11.089, 11.473, 1.104], [7.423, 2.968, 12.078], [6.955, 0.479, 4.566], [1.609, 11.184, 11.487], [1.445, 10.055, 4.411], [13.481, 0.387, 9.552], [2.572, 8.023, 12.991], [5.015, 0.826, 0.485], [7.529, 11.597, 9.583], [7.313, 1.587, 8.674], [6.109, 7.529, 0.861], [1.67, 0.337, 5.149], [10.778, 7.867, 2.104], [6.605, 12.886, 11.412], [8.717, 0.758, 1.294], [4.871, 8.747, 4.531], [13.296, 1.651, 4.454], [11.371, 4.754, 13.135], [12.587, 7.285, 3.695], [1.084, 12.829, 1.596], [0.786, 8.97, 11.927], [8.006, 10.377, 2.841], [8.963, 9.495, 12.498], [0.071, 5.783, 13.254], [13.114, 8.07, 7.182], [10.225, 0.813, 11.142], [12.981, 3.891, 7.916], [2.29, 3.175, 1.354], [7.897, 6.63, 3.915], [9.595, 2.892, 4.494], [1.724, 11.019, 7.971], [0.12, 3.847, 10.197], [5.49, 4.821, 6.152], [6.7, 7.695, 7.716], [6.694, 5.313, 8.094], [3.463, 3.968, 11.64], [1.713, 6.852, 5.002], [10.749, 4.009, 2.784], [5.483, 9.038, 11.069], [12.115, 7.409, 9.24], [10.052, 9.362, 5.451], [12.179, 1.658, 0.741], [10.326, 13.409, 7.408], [5.992, 6.99, 12.085], [0.764, 5.125, 1.763], [11.696, 10.953, 9.709], [11.324, 12.515, 3.216], [9.913, 4.554, 9.894], [10.202, 6.118, 11.646]], "Si": [[2.337, 4.149, 9.688], [3.684, 10.682, 4.299], [6.916, 1.934, 0.527], [9.084, 8.533, 3.567], [3.384, 4.563, 7.011], [11.387, 5.435, 8.37], [0.354, 11.682, 9.612], [8.065, 1.849, 3.175], [11.293, 13.205, 9.47], [7.948, 1.117, 10.836], [12.93, 0.479, 2.539], [11.45, 7.567, 5.704], [7.667, 9.577, 10.622]]}}, "notes_on_the_results": {"why_null": "Values of r2scan_gap_ev and hse06_gap_ev that aren't known to be sound are left out."}, "run_times": ["the first learned potential's quench at 0.5 K/ps in LAMMPS, 4 melts to a run, 4 runs (400 atoms): 4,606 to 7,024 s each on 4 vCPUs (AMD EPYC).", "the second learned potential's quench at 0.5 K/ps in LAMMPS, 16 melts to a run: 7,184 s on 16 vCPUs (AMD EPYC).", "the second learned potential's quench of small cells in LAMMPS, 6 cells to a run: 99 s on 8 vCPUs (Intel Xeon).", "r²SCAN-D3 relaxation of the atoms in the DFT code, 6 cells to a run: 476 s on 16 vCPUs (Intel Xeon).", "HSE06 single point, 6 cells to a run: 256 s on 16 vCPUs (Intel Xeon).", "r²SCAN-D3 single point, 6 cells to a run: 144 s on 16 vCPUs (Intel Xeon)."]}